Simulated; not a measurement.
{"series": "Substitutional W at the 1/2⟨111⟩ 71° mixed dislocation in bcc elements", "what_changes": "the host", "about": "These values are gathered from the members' own records, and the series may have further members that aren't given here. A pair of members is compared in the methods that have both. The methods disagree on it if two put it in opposite orders, each by more than any stated margin, and it's otherwise too close to tell if one is within that margin. Signs are counted likewise. A percentage is null where the mean size is within the margin. Agreement between methods doesn't show that they're right.", "quantities": [{"quantity": "the binding energy at the best place found, in eV (positive for attraction)", "methods_and_checks": ["Plane-wave PAW DFT, on periodic arrays of dislocations 1 to 4 nm apart. PBEsol relaxed the structures, or RPBE those of Fe, Co and Ni, and the other methods are single points. This kind of calculation narrowly missed its check against measurements. r²SCAN gave 9 of 13 bindings within a factor of 1.5 (median error 18%), while H in Al, N in Fe, O in Ta and Ag in Al were 36 to 70% too weak. Differences between like cases had 13 of 16 signs right, but a median error of 53%, where 50% was allowed. That covers only the hosts Al, Fe, Ni, Cu, Ag, Ta and W."], "members": [{"member": "Nb", "note": "Its record lists doubts.", "PBEsol": -0.01, "r²SCAN": 0.0, "RPBE": 0.0}, {"member": "Mo", "note": "Its record lists doubts.", "PBEsol": -0.01, "r²SCAN": -0.02, "RPBE": -0.01}, {"member": "Ta", "PBEsol": 0.06, "r²SCAN": 0.09, "RPBE": 0.09}], "agreement": {"margin": 0.03, "all methods": {"on_each_member's_sign": {"agree": 1, "disagree": 0, "too_close_to_tell": 2}, "on_each_pair's_order": {"agree": 2, "disagree": 0, "too_close_to_tell": 1}}, "r²SCAN against PBEsol": {"on_each_member's_sign": {"agree": 1, "disagree": 0, "too_close_to_tell": 2}, "on_each_pair's_order": {"agree": 2, "disagree": 0, "too_close_to_tell": 1}, "mean_difference": 0.01, "mean_absolute_difference_as_percent_of_the_mean_size": null, "mean_absolute_difference_in_changes_between_members_as_percent_of_their_mean_size": 57.1}, "RPBE against PBEsol": {"on_each_member's_sign": {"agree": 1, "disagree": 0, "too_close_to_tell": 2}, "on_each_pair's_order": {"agree": 2, "disagree": 0, "too_close_to_tell": 1}, "mean_difference": 0.0133, "mean_absolute_difference_as_percent_of_the_mean_size": null, "mean_absolute_difference_in_changes_between_members_as_percent_of_their_mean_size": 42.9}}}]}